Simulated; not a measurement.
{"formula": "La5Ir3Ga2", "space_group": "I2_13", "property": "orbital make-up of the electronic states", "method": {"name": "r²SCAN, with Löwdin's projections of the states", "program": "our DFT code", "known_error": "In our tests on 61 crystals, our DFT code and VASP agreed within 0.05 eV on a centre and 1 point on a share nine times in ten, but another choice of orbitals often changes a share by 10 to 60% of itself, and typically moves a centre by 0.1 eV, or by 0.3 for an early metal's d and 0.7 for a metal's p."}, "notes": ["Our DFT code projects the states on free atoms' orbitals, made orthogonal by Löwdin's method, and our own script averages over energy, so counts and shares are approximate.", "A shell's centre is the mean energy of the middle 80% of its filled states, over all its element's atoms, and its marks are the means around their 10% and 90% points. Its count includes its share of the bonds, so a formally empty shell has one too.", "Energies are from the Fermi level, and states are counted down to −12 eV, or −17 for La 5d, Ga 4s and Ga 4p. A shell may have gaps between its marks, so its centre is a mean and needn't be a level. Weight in a distant band can pull a mark far out, and the centre too.", "Densities of states are of both spins, and are converged to about 5%, except beside narrow peaks and in dips. Those at the Fermi level are averaged over about 0.1 eV, so beside a steep edge they take in its tail.", "The rest of the states lies in shells that aren't named, such as most elements' outer s, or in no orbital, as between the atoms. Most metals' empty p shells aren't projected on, so their neighbours' counts and shares take in part of that weight.", "The d shell of La is wide enough to take in part of the neighbours' states, so its weight in the filled states and at the Fermi level can be too high.", "The f shell of La is empty in the free atom, so its count is mixed in from other states, and its weight in the filled states and at the Fermi level depends much on the projection.", "These states are calculated without spin–orbit coupling, which would split Ir 5d."], "values": {"filled_shells": {"La 5d": {"electrons_per_atom": 2.2, "centre_eV": -2.36, "lower_mark_eV": -4.8, "upper_mark_eV": -0.3}, "La 4f": {"electrons_per_atom": 0.2, "centre_eV": -1.97, "lower_mark_eV": -3.4, "upper_mark_eV": -0.2}, "Ir 5d": {"electrons_per_atom": 7.9, "centre_eV": -2.81, "lower_mark_eV": -3.6, "upper_mark_eV": -1.9}, "Ga 4s": {"electrons_per_atom": 1.2, "centre_eV": -6.53, "lower_mark_eV": -7.4, "upper_mark_eV": -2.2}, "Ga 4p": {"electrons_per_atom": 2.1, "centre_eV": -2.41, "lower_mark_eV": -4.3, "upper_mark_eV": -0.3}}, "states_at_the_fermi_level_per_eV_per_atom": 1.12, "mean_states_per_eV_per_atom_in_ranges_from_the_fermi_level": {"−1.5 to 0 eV": 0.51, "−0.3 to 0 eV": 0.66, "0 to 0.3 eV": 0.94, "0 to 1.5 eV": 0.81}, "shares_at_the_fermi_level_percent": {"La 5d": 53, "Ga 4p": 15, "Ir 5d": 12, "La 4f": 6, "Ga 4s": 1, "the rest": 13}, "states_at_the_fermi_level_per_eV_per_atom_of_its_element": {"La 5d": 1.19, "La 4f": 0.14, "Ir 5d": 0.43, "Ga 4s": 0.043, "Ga 4p": 0.83}}, "structure": {"cell": {"a": 9.977}, "sites": [["La", "8a", 0.111, 0.111, 0.111], ["La", "12b", 0.4387, 0, 0.25], ["Ir", "12b", 0.8727, 0, 0.25], ["Ga", "8a", 0.3025, 0.3025, 0.3025]], "relaxed_in": "r²SCAN", "starting_structure": "a guess, made by putting other elements into another crystal's structure, and relaxing or resizing it with learned potentials"}, "ground_state": {"method": "r²SCAN", "program": "our DFT code", "energy_above_hull_meV_per_atom": 0, "magnetic_order": "none"}, "notes_on_the_results": {"notes": ["Within 1.5 eV of the Fermi level the density of states, per eV and atom and averaged over about 0.1 eV, is highest (1.12) at the Fermi level. Within 1.5 eV of the Fermi level it is lowest (0.32) at −0.25 eV."]}, "run_times": {"this_property": ["Our DFT code, r²SCAN single point with density of states (20 atoms, 5×5×5 k-mesh, 10×10×10 k-mesh for the density of states): 4.2 min on 16 vCPUs (Intel Xeon)."]}}